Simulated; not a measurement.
{"material": "I4/mmm Ba₄Sb₂O(001) on R-3m Bi₂Te₂Se(0001)", "family": "junctions of semiconductors and insulators", "design": {"substrate": "Bi2Te2Se", "film": "Ba4Sb2O", "fit": 1}, "method": "One abrupt interface between two stoichiometric slabs in vacuum, at 0 K, with the film strained to the substrate. Indices are on the axes of each space group's standard setting. Each crystal was relaxed beforehand in r²SCAN+rVV10 in VASP. The learned potential PET-MAD ranked its faces and endings, and with D3 chose the arrangement, and but for magnetic metals and some other magnets set the film's thinning and inner displacements and each slab's far face, which DFT holds as they are. r²SCAN+rVV10 in our DFT code (PAW, 480 eV, dipole correction) relaxed up to 6 Å on each side of the interface, and the same atoms of each slab alone, for up to three pairs of endings. The values are those of the pair with the highest work of separation less the cost of its two cuts, which is the potential's. Band edges are those of the unstrained bulk crystals in HSE06, plus any spin–orbit shift, lined up by the atoms' potentials in each slab's middle, and followed to the interface along any field there. The spin–orbit shifts of Bi₂Te₂Se are HSE06's own, on that build. They're how far the whole zone's edges move, against the mean potential, when the coupling is turned on. The spin–orbit shifts of Ba₄Sb₂O are from r²SCAN in VASP.", "check_against_measurements": {"summary": "The valence offsets were compared with published measurements on 103 pairs, whatever face was measured, and the conduction offsets on 40, many of them derived from measured gaps. They were 0.91 and 0.93 eV off (root mean square). Half of the valence offsets were within 0.38 eV, but 19 missed by over 1 eV, and the worst by 3.9 eV. Sorted afterwards, those with a face that is said to be made neutral by a partly filled plane, or with a warning of a field, did no better than predicting no change, and those with a gap of over 6 eV were about 1.2 eV off. The work and the dipole are unchecked. About a fifth of the library was added after this comparison: most of its magnets, ordered alloys and semimetals, every crystal of over 24 atoms, and those with Pr, Nd or a noble gas.", "properties": {"valence offset": {"bar": "missed, with a mean error in a change of 0.92 eV, against a bar of 0.35 and 1.76 for predicting no change", "least_change_taken_as_resolved": "0.95 eV"}, "conduction offset": {"bar": "missed, with a mean error in a change of 0.70 eV, against a bar of 0.35 and 1.42 for predicting no change", "least_change_taken_as_resolved": "0.95 eV"}}}, "known_limit": "Our DFT code often warns that a k-mesh, which is shifted off Γ, lacks the crystal's symmetry. For 107 bulk crystals with that warning, the HSE06 gaps were within 0.1 eV of VASP's. Its effect on the slabs is untested.", "warnings": ["Nothing tests how far the two crystals would react in time, or whether this interface could be grown. Other faces, endings or oxygen contents can give very different values."], "caution": "Some of these results are doubtful; see the notes after them.", "substrate": {"formula": "Bi2Te2Se", "space_group": "R-3m", "lattice_lengths_A": [4.306, 4.306, 30.945], "face": "(0001)", "cells_in_the_ending": 1, "outer_planes_before_relaxing": "Te, Bi at 1.8 Å", "on_the_relaxed_bare_face": "each element's outermost atom lies at a depth of 0.0 Å for Te, 1.8 Å for Bi and 3.6 Å for Se", "hse06_gap_eV": 0.24, "r2scan_rvv10_gap_without_spin_orbit_coupling_eV": 0.54, "spin_orbit_coupling_included": true, "bare_ionisation_energy_eV": 5.41, "bare_electron_affinity_eV": 5.17}, "film": {"formula": "Ba4Sb2O", "space_group": "I4/mmm", "lattice_lengths_A": [5.251, 5.251, 18.231], "face": "(001)", "cells_in_the_ending": 1, "outer_planes_before_relaxing": "Ba, Sb at 0.6 Å", "on_the_relaxed_bare_face": "each element's outermost atom lies at a depth of 0.0 Å for Ba, 0.5 Å for Sb and 2.6 Å for O", "note": "The lattice lengths are the unstrained crystal's, and the bare levels the strained film's.", "hse06_gap_eV": 0.96, "r2scan_rvv10_gap_without_spin_orbit_coupling_eV": 0.91, "spin_orbit_coupling_included": true, "bare_ionisation_energy_eV": 3.38, "bare_electron_affinity_eV": 2.43}, "fit": "3 cells of Ba₄Sb₂O(001) on 5 of Bi₂Te₂Se(0001), with [1-10] along [10-10], in 80.3 Å² and 138 atoms; the film is strained by +0.4% and −3.4% in the plane and +1.1% along its normal", "values": {"valence_offset_eV": null, "conduction_offset_eV": null, "work_of_separation_J_per_m2": 0.44, "shortest_distance_across_A": 3.52, "interface_dipole_eV": null, "alignment": null}, "standard_errors": {"valence_offset_eV": null, "conduction_offset_eV": null, "interface_dipole_eV": null}, "definitions": {"valence_offset_eV": "The film's valence edge less the substrate's.", "conduction_offset_eV": "The film's conduction edge less the substrate's.", "work_of_separation_J_per_m2": "The energy to part the interface into two relaxed slabs, with the film still strained.", "shortest_distance_across_A": "The shortest distance between an atom of the substrate and one of the film.", "interface_dipole_eV": "How far joining raises the film's levels against the substrate's, from where a common vacuum level puts them.", "standard_errors": "Rough allowances for tied endings, a field in a slab, charge in r²SCAN's bands or a semimetal's gap on the k-mesh. They aren't statistical, and leave out the method's own error."}, "search": ["the learned potential PET-MAD, with D3's dispersion, relaxed 32 placings, and has a work of separation of 0.55 J/m² for this one", "Bi₂Te₂Se ends, before relaxing and in one cell of its face, in Te, Bi at 1.8 Å", "Ba₄Sb₂O ends, before relaxing and in one cell of its face, in Ba, Sb at 0.6 Å"], "other_endings": [], "bonding": "shortest distance across 3.52 Å (Ba–Te, the film's atom first); contacts within 1.17 times their covalent radii and 0.7 Å of both atoms' shortest: Ba–Te 8.7 per nm² at 3.52–3.86 Å", "structure": {"cell_A": [[0.0, 7.459, 0.0], [-10.766, -3.729, 0.0], [0.0, 0.0, 69.12]], "symbols": "Te Bi Se Bi Te Te Bi Se Bi Te Te Bi Se Bi Te Te Bi Se Bi Te Te Bi Se Bi Te Te Bi Se Bi Te Te Bi Se Bi Te Te Bi Se Bi Te Te Bi Se Bi Te Te Bi Se Bi Te Te Bi Se Bi Te Te Bi Se Bi Te Te Bi Se Bi Te Te Bi Se Bi Te Te Bi Se Bi Te Ba Sb Ba Ba O Sb Ba Ba Sb Ba Ba O Sb Ba Ba Sb Ba Ba O Sb Ba Ba Sb Ba Ba O Sb Ba Ba Sb Ba Ba O Sb Ba Ba Sb Ba Ba O Sb Ba Ba Sb Ba Ba O Sb Ba Ba Sb Ba Ba O Sb Ba Ba Sb Ba Ba O Sb Ba", "substrate_atoms": 75, "positions_from_the_learned_potential_A": [[-8.6, 0.0, 6.67], [-6.45, 1.25, 8.42], [-8.61, 2.49, 10.27], [-4.31, 0.0, 12.11], [-6.46, 1.24, 13.87], [-8.61, 2.49, 16.97], [-4.31, 0.0, 18.73], [-6.46, 1.24, 20.58], [-8.61, 2.49, 22.43], [-6.46, 3.73, 24.18], [-6.46, 1.24, 27.29], [-8.61, 2.49, 29.05], [-8.63, -0.02, 30.92], [-6.47, 1.28, 32.73], [-8.58, 2.49, 34.53], [-4.3, 0.0, 6.67], [-2.15, 1.25, 8.42], [-4.3, 2.49, 10.27], [-0.0, 0.0, 12.11], [-2.15, 1.24, 13.87], [-4.31, 2.49, 16.97], [-0.0, 0.0, 18.73], [-2.15, 1.24, 20.58], [-4.31, 2.49, 22.43], [-2.15, 3.73, 24.18], [-2.15, 1.24, 27.29], [-4.31, 2.49, 29.05], [-4.3, -0.02, 30.92], [-2.18, 1.2, 32.69], [-4.35, 2.49, 34.54], [-6.45, 3.73, 6.67], [-4.3, 4.98, 8.42], [-6.45, -1.24, 10.27], [-2.15, 3.73, 12.11], [-4.31, 4.97, 13.87], [-6.46, -1.24, 16.97], [-2.15, 3.73, 18.73], [-4.31, 4.97, 20.58], [-6.46, -1.24, 22.43], [-4.31, -0.0, 24.18], [-4.31, 4.97, 27.29], [-6.46, -1.24, 29.05], [-6.47, 3.73, 30.93], [-4.32, 4.97, 32.72], [-6.47, -1.22, 34.48], [-10.76, -3.72, 6.67], [-8.61, -2.48, 8.42], [-10.76, -1.24, 10.27], [-6.46, 3.73, 12.11], [-8.61, -2.49, 13.87], [-10.77, -1.24, 16.97], [-6.46, 3.73, 18.73], [-8.61, -2.49, 20.58], [-0.0, 2.49, 22.43], [-8.61, -0.0, 24.18], [-8.61, -2.49, 27.29], [-0.0, 2.49, 29.05], [-0.03, 0.01, 30.92], [-8.62, -2.48, 32.72], [-0.03, 2.47, 34.5], [-2.14, 3.73, 6.67], [-10.76, 1.25, 8.42], [-2.15, 6.22, 10.27], [-8.61, 0.0, 12.11], [-0.0, 4.97, 13.87], [-2.15, 6.22, 16.97], [-8.61, 0.0, 18.73], [-0.0, 4.97, 20.58], [-2.15, 6.22, 22.43], [-0.0, 7.46, 24.18], [-10.77, 1.24, 27.29], [-2.15, 6.22, 29.05], [-2.13, 3.74, 30.92], [-10.76, 1.19, 32.69], [-2.14, 6.2, 34.5], [-10.07, 0.6, 62.45], [-10.08, -3.14, 61.87], [-1.11, 6.19, 59.42], [-8.28, 2.46, 59.42], [-10.07, 0.6, 59.81], [-10.08, -3.13, 56.76], [-10.08, 0.6, 56.14], [-10.08, -3.13, 53.24], [-10.08, 0.59, 52.63], [-8.28, 2.46, 50.08], [-1.11, 6.19, 50.09], [-10.08, -3.13, 50.09], [-10.08, 0.6, 47.54], [-10.08, -3.13, 46.93], [-10.08, 0.6, 44.03], [-10.08, -3.14, 43.41], [-1.11, 6.19, 40.9], [-8.28, 2.46, 40.92], [-10.08, 0.59, 41.31], [-10.09, -3.16, 38.38], [-10.09, 0.71, 37.38], [-6.49, 4.33, 62.45], [-6.49, 0.59, 61.87], [-8.29, -1.27, 59.42], [-4.69, -1.27, 59.42], [-6.48, 4.33, 59.81], [-6.49, 0.6, 56.76], [-6.49, 4.33, 56.14], [-6.49, 0.6, 53.24], [-6.49, 4.32, 52.63], [-4.7, -1.27, 50.08], [-8.28, -1.27, 50.09], [-6.49, 0.6, 50.09], [-6.49, 4.32, 47.54], [-6.49, 0.6, 46.93], [-6.49, 4.32, 44.03], [-6.49, 0.59, 43.41], [-8.28, -1.27, 40.86], [-4.69, -1.27, 40.86], [-6.49, 4.33, 41.31], [-6.49, 0.63, 38.39], [-6.48, 4.15, 37.35], [-2.9, 0.6, 62.45], [-2.9, 4.32, 61.87], [-4.7, 2.46, 59.42], [-1.1, 2.46, 59.42], [-2.9, 0.6, 59.81], [-2.9, 4.32, 56.76], [-2.9, 0.6, 56.14], [-2.9, 4.32, 53.24], [-2.9, 0.59, 52.63], [-1.11, 2.46, 50.08], [-4.7, 2.46, 50.09], [-2.9, 4.33, 50.09], [-2.9, 0.6, 47.54], [-2.9, 4.33, 46.93], [-2.9, 0.6, 44.03], [-2.9, 4.32, 43.41], [-4.69, 2.47, 40.92], [-1.09, 2.45, 40.9], [-2.9, 0.59, 41.32], [-2.89, 4.3, 38.39], [-2.89, 0.7, 37.38]], "relaxed_positions_A": [[-8.6, 0.0, 6.67], [-6.45, 1.25, 8.42], [-8.61, 2.49, 10.27], [-4.31, 0.0, 12.11], [-6.46, 1.24, 13.87], [-8.61, 2.49, 16.97], [-4.31, 0.0, 18.73], [-6.46, 1.24, 20.58], [-8.61, 2.49, 22.43], [-6.46, 3.73, 24.18], [-6.46, 1.24, 27.29], [-8.61, 2.49, 29.05], [-8.63, -0.01, 30.93], [-6.46, 1.29, 32.76], [-8.59, 2.5, 34.56], [-4.3, 0.0, 6.67], [-2.15, 1.25, 8.42], [-4.3, 2.49, 10.27], [0.0, 0.0, 12.11], [-2.15, 1.24, 13.87], [-4.31, 2.49, 16.97], [0.0, 0.0, 18.73], [-2.15, 1.24, 20.58], [-4.31, 2.49, 22.43], [-2.15, 3.73, 24.18], [-2.15, 1.24, 27.29], [-4.31, 2.49, 29.05], [-4.29, -0.01, 30.94], [-2.16, 1.18, 32.72], [-4.35, 2.51, 34.56], [-6.45, 3.73, 6.67], [-4.3, 4.98, 8.42], [-6.45, -1.24, 10.27], [-2.15, 3.73, 12.11], [-4.31, 4.97, 13.87], [-6.46, -1.24, 16.97], [-2.15, 3.73, 18.73], [-4.31, 4.97, 20.58], [-6.46, -1.24, 22.43], [-4.31, 0.0, 24.18], [-4.31, 4.97, 27.29], [-6.46, -1.24, 29.05], [-6.46, 3.73, 30.94], [-4.32, 4.99, 32.76], [-6.46, -1.17, 34.54], [-10.76, -3.72, 6.67], [-8.61, -2.48, 8.42], [-10.76, -1.24, 10.27], [-6.46, 3.73, 12.11], [-8.61, -2.49, 13.87], [-10.77, -1.24, 16.97], [-6.46, 3.73, 18.73], [-8.61, -2.49, 20.58], [0.0, 2.49, 22.43], [-8.61, 0.0, 24.18], [-8.61, -2.49, 27.29], [0.0, 2.49, 29.05], [-0.02, 0.02, 30.95], [-8.6, -2.47, 32.76], [-0.02, 2.42, 34.54], [-2.14, 3.73, 6.67], [-10.76, 1.25, 8.42], [-2.15, 6.22, 10.27], [-8.61, 0.0, 12.11], [0.0, 4.97, 13.87], [-2.15, 6.22, 16.97], [-8.61, 0.0, 18.73], [0.0, 4.97, 20.58], [-2.15, 6.22, 22.43], [0.0, 7.46, 24.18], [-10.77, 1.24, 27.29], [-2.15, 6.22, 29.05], [-2.13, 3.75, 30.95], [-10.76, 1.18, 32.72], [-2.14, 6.15, 34.54], [-10.07, 0.59, 62.35], [-10.07, -3.15, 61.76], [-1.11, 6.18, 59.32], [-8.28, 2.45, 59.32], [-10.07, 0.59, 59.7], [-10.08, -3.15, 56.65], [-10.08, 0.58, 56.04], [-10.08, -3.15, 53.14], [-10.08, 0.58, 52.52], [-8.28, 2.45, 49.98], [-1.1, 6.18, 49.98], [-10.08, -3.14, 49.98], [-10.08, 0.58, 47.44], [-10.08, -3.14, 46.82], [-10.08, 0.58, 43.92], [-10.08, -3.15, 43.31], [-1.11, 6.18, 40.83], [-8.28, 2.45, 40.84], [-10.08, 0.58, 41.18], [-10.08, -3.15, 38.22], [-10.08, 0.68, 37.38], [-6.48, 4.32, 62.35], [-6.48, 0.58, 61.76], [-8.28, -1.28, 59.32], [-4.69, -1.28, 59.32], [-6.48, 4.31, 59.7], [-6.49, 0.58, 56.65], [-6.49, 4.31, 56.04], [-6.49, 0.58, 53.14], [-6.49, 4.31, 52.52], [-4.69, -1.28, 49.98], [-8.28, -1.28, 49.98], [-6.49, 0.58, 49.98], [-6.49, 4.31, 47.44], [-6.49, 0.58, 46.82], [-6.49, 4.31, 43.92], [-6.49, 0.58, 43.31], [-8.28, -1.29, 40.8], [-4.7, -1.29, 40.8], [-6.49, 4.31, 41.19], [-6.49, 0.58, 38.24], [-6.49, 4.15, 37.33], [-2.89, 0.59, 62.35], [-2.9, 4.31, 61.76], [-4.69, 2.45, 59.32], [-1.1, 2.45, 59.32], [-2.89, 0.59, 59.7], [-2.9, 4.31, 56.65], [-2.9, 0.58, 56.04], [-2.9, 4.31, 53.14], [-2.9, 0.58, 52.52], [-1.1, 2.45, 49.98], [-4.69, 2.45, 49.98], [-2.9, 4.31, 49.98], [-2.9, 0.58, 47.44], [-2.9, 4.31, 46.82], [-2.9, 0.58, 43.92], [-2.9, 4.31, 43.31], [-4.69, 2.45, 40.84], [-1.1, 2.45, 40.82], [-2.9, 0.58, 41.17], [-2.9, 4.31, 38.23], [-2.89, 0.67, 37.39]], "largest_force_eV_per_A": 0.033}, "notes_on_the_results": {"warnings": ["Spin–orbit coupling may close or invert Bi₂Te₂Se's gap, so its edges may be out by a few tenths of an eV.", "The slab of Ba₄Sb₂O carries a field. The values are less sure for that.", "The comparison with measurements had no search of the whole zone, and took every spin–orbit shift from r²SCAN, so it doesn't test how the edges of Bi₂Te₂Se are found here."], "why_null": "Values of valence_offset_eV, conduction_offset_eV, interface_dipole_eV and alignment that aren't known to be sound are left out."}, "run_times": ["structure search with the learned potential PET-MAD and D3 (138 atoms): 124 s on 16 vCPUs (AMD EPYC).", "r²SCAN+rVV10 potentials and edges of a bulk crystal in our DFT code, 2 runs (5 to 7 atoms): 7 to 8 s each on 16 vCPUs (AMD EPYC).", "HSE06 band edges of a bulk crystal in our DFT code, 2 runs (5 to 7 atoms): 7 to 10 s each on 16 vCPUs (AMD EPYC).", "r²SCAN+rVV10 relaxation of a slab in our DFT code, 3 runs (63 to 138 atoms): 52 to 893 s each on 16 vCPUs (AMD EPYC, Intel Xeon).", "r²SCAN+rVV10 single point of a slab in our DFT code, 3 runs (63 to 138 atoms): 45 to 639 s each on 16 vCPUs (AMD EPYC, Intel Xeon).", "HSE06 band edges of Bi₂Te₂Se, at listed points and over the zone, in our DFT code (5 atoms): 17 s on 16 vCPUs (Intel Xeon).", "HSE06 band edges of Bi₂Te₂Se over the zone, without and with spin–orbit coupling, each started from r²SCAN, in our DFT code (5 atoms): 172 s on 16 vCPUs (Intel Xeon).", "HSE06 band edges of Ba₄Sb₂O, at listed points and over the zone, in our DFT code (7 atoms): 13 s on 16 vCPUs (Intel Xeon)."]}